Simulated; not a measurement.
{"series": "Wet etching by OH⁻, with 3 further water molecules: Si–NHSiH₃, with NH₂ or OSiH₃ on the centre", "what_changes": "the number of OSiH₃ groups on the centre", "about": "These values are gathered from the members' own records, and the series may have further members that aren't given here. A pair of members is compared in the methods that have both. The methods disagree on it if two put it in opposite orders, each by more than any stated margin, and it's otherwise too close to tell if one is within that margin. Signs are counted likewise. A percentage is null where the mean size is within the margin. Agreement between methods doesn't show that they're right.", "quantities": [{"quantity": "the free-energy barrier at 25 °C, in kJ/mol, as the largest rise from the separate reactants, their complex or an intermediate", "methods_and_checks": ["Each cluster is a free molecule, whose name gives the bond that breaks after a dash, or as atoms 1 and 2 of its SMILES, and one step's rate isn't a film's etch rate. The functionals' values are def2-TZVPD single points by PySCF 2.15.1, in SMD water unless another continuum is named, on B3LYP-D4's structures, which a learned potential proposed, and with B3LYP-D4's vibrations. Any CCSD(T) is Psi4 1.11's DLPNO, with MP2's correction to the basis limit and ωB97M-V's solvation. The separate reactants are the cluster alone, and the etchant with its waters, each at 1 mol/L but for water, which is pure. Every method's barrier is along the path whose top is the lowest found by ωB97M-V, though it may start from a minimum beside that path, and every method's highest free energy is on that same path, which needn't be the lowest by the other methods. These calculations missed their check against measurements. ωB97M-V's barriers are 13 kJ/mol (17%) off on average for molecules in water, and order 49 of 53 clearly different pairs rightly, but its differences are about as far off as the measured ones are large. Against films' etch rates it's 27 kJ/mol (30%) off for Si, Ge and their compounds, and 44 (54%) too low for metals' oxides. It orders only 24 of 35 clear pairs of films rightly, and wrongly makes nitride faster than silica in dilute HF, and Ge slower than Si in H₂O₂.", "Water's own path also runs in such a bath, so a barrier above water's doesn't mean that this etchant slows the step."]}, {"quantity": "the path's highest free energy above the separate reactants at 25 °C, in kJ/mol", "methods_and_checks": ["Each cluster is a free molecule, whose name gives the bond that breaks after a dash, or as atoms 1 and 2 of its SMILES, and one step's rate isn't a film's etch rate. The functionals' values are def2-TZVPD single points by PySCF 2.15.1, in SMD water unless another continuum is named, on B3LYP-D4's structures, which a learned potential proposed, and with B3LYP-D4's vibrations. Any CCSD(T) is Psi4 1.11's DLPNO, with MP2's correction to the basis limit and ωB97M-V's solvation. The separate reactants are the cluster alone, and the etchant with its waters, each at 1 mol/L but for water, which is pure. Every method's barrier is along the path whose top is the lowest found by ωB97M-V, though it may start from a minimum beside that path, and every method's highest free energy is on that same path, which needn't be the lowest by the other methods. These calculations missed their check against measurements. ωB97M-V's barriers are 13 kJ/mol (17%) off on average for molecules in water, and order 49 of 53 clearly different pairs rightly, but its differences are about as far off as the measured ones are large. Against films' etch rates it's 27 kJ/mol (30%) off for Si, Ge and their compounds, and 44 (54%) too low for metals' oxides. It orders only 24 of 35 clear pairs of films rightly, and wrongly makes nitride faster than silica in dilute HF, and Ge slower than Si in H₂O₂.", "Water's own path also runs in such a bath, so a barrier above water's doesn't mean that this etchant slows the step."], "members": [{"member": "Si(NH₂)₃–NHSiH₃", "ωB97M-V": 66.9, "PBE0-D3(BJ)": 67.7, "r²SCAN-D4": 61.2, "LC-ωPBE-D3(BJ)": 69.7, "CCSD(T)": 69.2, "ωB97M-V in C-PCM": 77.7}, {"member": "Si(OSiH₃)(NH₂)₂–NHSiH₃", "ωB97M-V": 55.3, "PBE0-D3(BJ)": 57.8, "r²SCAN-D4": 51.4, "LC-ωPBE-D3(BJ)": 61.7}, {"member": "Si(OSiH₃)₂(NH₂)–NHSiH₃", "ωB97M-V": 48.4, "PBE0-D3(BJ)": 52.2, "r²SCAN-D4": 44.2, "LC-ωPBE-D3(BJ)": 55.7, "ωB97M-V in C-PCM": 47.6}, {"member": "Si(OSiH₃)₃–NHSiH₃", "ωB97M-V": 39.9, "PBE0-D3(BJ)": 48.9, "r²SCAN-D4": 38.0, "LC-ωPBE-D3(BJ)": 48.9, "ωB97M-V in C-PCM": 38.8}]}]}